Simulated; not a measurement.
{"formula": "Ba2GdGaS5", "space_group": "P-1", "property": "orbital make-up of the electronic states", "method": {"name": "r²SCAN+rVV10, with Löwdin's projections of the states", "program": "our DFT code", "known_error": "In our tests on 61 crystals, our DFT code and VASP agreed within 0.05 eV on a centre and 1 point on a share nine times in ten, but another choice of orbitals often changes a share by 10 to 60% of itself, and typically moves a centre by 0.1 eV, or by 0.3 for an early metal's d and 0.7 for a metal's p."}, "notes": ["Our DFT code projects the states on free atoms' orbitals, made orthogonal by Löwdin's method, and our own script averages over energy, so counts and shares are approximate.", "A shell's centre is the mean energy of the middle 80% of its filled states, over all its element's atoms, and its marks are the means around their 10% and 90% points. Its count includes its share of the bonds, so a formally empty shell has one too.", "r²SCAN puts Gd's filled 4f states about 3 eV too high, and its empty ones too low.", "Energies are from the valence-band top, and states are counted down to −12 eV, or −17 for Ba 5p, Gd 5d, Ga 4s, Ga 4p and S 3p. A shell may have gaps between its marks, so its centre is a mean and needn't be a level. Weight in a distant band can pull a mark far out, and the centre too.", "The shares of the highest filled and the lowest empty state are means over any states that are degenerate with them. Those within 0.3 eV can differ, since a flatter band nearby can outweigh that state.", "The rest of the states lies in shells that aren't named, such as most elements' outer s, or in no orbital, as between the atoms. Most metals' empty p shells aren't projected on, so their neighbours' counts and shares take in part of that weight.", "The empty d shell of Ba is projected on for the shares, and not for the counts.", "The d shells of Ba and Gd are wide enough to take in part of the neighbours' states, so their weight in the filled states can be too high.", "These states are calculated without spin–orbit coupling, which would split Ba 5p and Gd 4f.", "The remaining notes are on the crystal's structure and ground state.", "The gap in r²SCAN+rVV10 is typically 20 to 30% too narrow, by our tests.", "r²SCAN+rVV10 can choose the wrong magnetic order, or give one to a crystal that really has none."], "values": {"filled_shells": {"Ba 5p": {"electrons_per_atom": 6.0, "centre_eV": -11.82, "lower_mark_eV": -12.6, "upper_mark_eV": -10.8}, "Gd 5d": {"electrons_per_atom": 1.8, "centre_eV": null, "lower_mark_eV": null, "upper_mark_eV": -0.9}, "Gd 4f": {"electrons_per_atom": 7.1, "centre_eV": -3.92, "lower_mark_eV": -4.0, "upper_mark_eV": -3.9}, "Ga 4s": {"electrons_per_atom": 0.9, "centre_eV": -7.52, "lower_mark_eV": -13.0, "upper_mark_eV": -5.0}, "Ga 4p": {"electrons_per_atom": 1.8, "centre_eV": null, "lower_mark_eV": null, "upper_mark_eV": -2.1}, "S 3p": {"electrons_per_atom": 5.0, "centre_eV": -1.56, "lower_mark_eV": -3.5, "upper_mark_eV": -0.5}}, "shares_within_0.3_eV_of_the_valence_band_top_percent": {"S 3p": 91, "Ba 5d": 3, "Gd 5d": 2, "Gd 4f": 1, "the rest": 3}, "shares_within_0.3_eV_of_the_conduction_band_bottom_percent": {"Gd 5d": 43, "Ba 5d": 38, "S 3p": 6, "Gd 4f": 4, "Ga 4p": 1, "the rest": 8}, "shares_of_the_highest_filled_state_percent": {"S 3p": 93, "Gd 5d": 2, "Gd 4f": 2, "Ba 5d": 1, "the rest": 2}, "shares_of_the_lowest_empty_state_percent": {"Ba 5d": 45, "Gd 5d": 41, "S 3p": 4, "Ga 4p": 1, "the rest": 8}}, "structure": {"cell": {"a": 7.049, "b": 8.428, "c": 9.091, "alpha": 103.73, "beta": 103.11, "gamma": 107.6}, "sites": [["Ba", "2i", 0.1311, 0.4757, 0.2898], ["Ba", "2i", 0.1671, 0.9921, 0.2976], ["Gd", "2i", 0.4961, 0.23, 0.9972], ["Ga", "2i", 0.304, 0.3707, 0.6871], ["S", "2i", -0.0059, 0.242, 0.4945], ["S", "2i", 0.2068, 0.911, 0.9468], ["S", "2i", 0.2122, 0.4066, 0.9217], ["S", "2i", 0.4809, 0.6459, 0.6876], ["S", "2i", 0.4879, 0.1903, 0.6843]], "relaxed_in": "r²SCAN+rVV10", "starting_structure": "a guess, made by putting other elements into another crystal's structure, and relaxing or resizing it with learned potentials"}, "ground_state": {"method": "r²SCAN+rVV10", "program": "our DFT code", "energy_above_hull_meV_per_atom": 0, "magnetic_order": "antiferromagnetic"}, "notes_on_the_results": {"notes": ["Part of Gd 5d lies far down, among the s bands, which pull its lower mark down to −11.4 eV, and can pull its centre too, which comes out at −3.07 eV, so neither is given as a value.", "Part of Ga 4p lies far down, among the s bands, which pull its lower mark down to −12.3 eV, and can pull its centre too, which comes out at −6.03 eV, so neither is given as a value.", "The highest energy at which Ba 5p holds most of the states is −11.41 eV, with no empty range between that and the next filled states."]}, "run_times": {"this_property": ["Our DFT code, r²SCAN+rVV10 single point with density of states, 2 runs (18 atoms, 48 k-points, 504-point k-mesh for the density of states, spin-polarised): 4.6 to 8.4 min each on 16 vCPUs.", "Of these, the runs added for the analysis of the shells (methods run: r²SCAN+rVV10) used 74 vCPU-minutes.", "Of these, the runs added for the analysis of the band edges (methods run: r²SCAN+rVV10) used 2.2 vCPU-hours.", "A calculation may also rest on runs that weren't added for it."]}}